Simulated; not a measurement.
{"series": "Reactions at a model of a lone silanol, in its smallest model (silica, as SiH3OH), at its H–OSiH3: exchange", "what_changes": "the molecule", "about": "These values are gathered from the members' own records, and the series may have further members that aren't given here. A pair of members is compared in the methods that have both. The methods disagree on it if two put it in opposite orders, each by more than any stated margin, and it's otherwise too close to tell if one is within that margin. Signs are counted likewise. A percentage is null where the mean size is within the margin. Agreement between methods doesn't show that they're right.", "quantities": [{"quantity": "the reaction's enthalpy at 298 K, in kJ/mol", "methods_and_checks": ["Single points in def2-TZVPD in PySCF, on ωB97X-D3(BJ) structures (or in a few cases ωB97X-V's) that the learned potential OrbMol-v2 proposed, with harmonic thermal terms. Each is one reaction of free molecules in the gas, which was listed by rule, and the pair may react faster in another way. Against measurements on small molecules, ωB97M-V missed three of our five marks. Its reaction enthalpies are off by 7 kJ/mol on average (8%) in 27 cases with no transition metal, which passed, and by 20 (24%) in 14 with one, which missed. Its 16 rates of abstraction are off threefold on average, which passed. Its 12 other rates are off twentyfold, and their changes between like cases by 106%, which missed. The worst are its only two of transition metals: Ti(NMe2)4 with NH3 is ten million times too slow, for no known reason, and Fe(CO)4 with H2, which changes spin, 20,000 times too fast. Its 20 activation energies are off by 7 kJ/mol (42%), which missed. In that order CCSD(T), which lacks that Ti case, is off by 6%, 16%, elevenfold, eightfold and 21%. Four more cases have no calculated rate. Nearly all the rates are of silanes and germanes, and none is of Mo, W, Ru, Rh or Ir, nor of an exchange between centres, a silylation, an addition to an oxo or a transfer of O. The second reactant is a small molecule that stands for one site of a surface, and its other groups only cap the bonds that would go on into the solid. It's free in the gas, so it lacks the solid's stiffness, crowding and neighbouring sites, and a cap that bends round and binds can set a value or a trend. Each molecule is taken as a monomer, though some dimerise, as many of Al's do. No site's model was checked against a measurement on a surface. So a small difference between two sites may be chance."], "members": [{"member": "Al(CH3)3 + SiH3OH → Al(OSiH3)(CH3)2 + CH4", "note": "Its own record has doubts.", "ωB97M-V": -170.6, "PW6B95-D3(BJ)": -174.2, "PBE0-D3(BJ)": -165.5, "r²SCAN-D4": -174.9}, {"member": "Al(CH3CH(CH3)O)(CH3)2 + SiH3OH → Al(CH3CH(CH3)O)(OSiH3)(CH3) + CH4", "note": "Its own record has doubts.", "ωB97M-V": -166.8, "PW6B95-D3(BJ)": -172.2, "PBE0-D3(BJ)": -162.2, "r²SCAN-D4": -170.6}, {"member": "Al(CH3CH(CH3)O)(CH3)2 + SiH3OH → Al(OSiH3)(CH3)2 + CH3CH(CH3)OH", "ωB97M-V": -23.9, "PW6B95-D3(BJ)": -25.4, "PBE0-D3(BJ)": -24.5, "r²SCAN-D4": -24.3}, {"member": "Hf(CH3)2Cp2 + SiH3OH → Hf(OSiH3)(CH3)2Cp + CpH (Cp is cyclopentadienyl, C5H5)", "note": "Its own record has doubts.", "ωB97M-V": -5.0, "PW6B95-D3(BJ)": 2.7, "PBE0-D3(BJ)": -4.6, "r²SCAN-D4": -13.6}, {"member": "Hf(CH3)2Cp2 + SiH3OH → Hf(OSiH3)(CH3)Cp2 + CH4 (Cp is cyclopentadienyl, C5H5)", "ωB97M-V": -192.4, "PW6B95-D3(BJ)": -197.9, "PBE0-D3(BJ)": -189.3, "r²SCAN-D4": -198.1}, {"member": "Hf(CH3CH(CH3)O)4 + SiH3OH → Hf(CH3CH(CH3)O)3(OSiH3) + CH3CH(CH3)OH", "note": "Its own record has doubts.", "ωB97M-V": -23.9, "PW6B95-D3(BJ)": -25.1, "PBE0-D3(BJ)": -23.8, "r²SCAN-D4": -23.5}, {"member": "Hf(CH3CH2NCH3)4 + SiH3OH → Hf(CH3CH2NCH3)3(OSiH3) + CH3CH2NHCH3", "ωB97M-V": -103.1, "PW6B95-D3(BJ)": -103.3, "PBE0-D3(BJ)": -102.1, "r²SCAN-D4": -106.7}, {"member": "Hf(CH3O)(MeCp)2(CH3) + SiH3OH → Hf(OSiH3)(CH3O)(MeCp)(CH3) + MeCpH (MeCp is methylcyclopentadienyl, C6H7)", "ωB97M-V": -19.8, "PW6B95-D3(BJ)": -12.9, "PBE0-D3(BJ)": -22.3, "r²SCAN-D4": -29.4}, {"member": "Hf(CH3O)(MeCp)2(CH3) + SiH3OH → Hf(OSiH3)(CH3O)(MeCp)2 + CH4 (MeCp is methylcyclopentadienyl, C6H7)", "ωB97M-V": -179.5, "PW6B95-D3(BJ)": -182.7, "PBE0-D3(BJ)": -175.8, "r²SCAN-D4": -185.3}, {"member": "Hf(CH3O)(MeCp)2(CH3) + SiH3OH → Hf(OSiH3)(MeCp)2(CH3) + CH3OH (MeCp is methylcyclopentadienyl, C6H7)", "note": "Its own record has doubts.", "ωB97M-V": -25.0, "PW6B95-D3(BJ)": -24.8, "PBE0-D3(BJ)": -24.9, "r²SCAN-D4": -22.4}, {"member": "Hf(CH3O)3Cp + SiH3OH → Hf(OSiH3)(CH3O)2Cp + CH3OH (Cp is cyclopentadienyl, C5H5)", "note": "Its own record has doubts.", "ωB97M-V": -25.2, "PW6B95-D3(BJ)": -25.2, "PBE0-D3(BJ)": -24.6, "r²SCAN-D4": -23.4}, {"member": "Hf(CH3O)3Cp + SiH3OH → Hf(OSiH3)(CH3O)3 + CpH (Cp is cyclopentadienyl, C5H5)", "ωB97M-V": -16.2, "PW6B95-D3(BJ)": -12.1, "PBE0-D3(BJ)": -13.5, "r²SCAN-D4": -18.0}, {"member": "Hf(MeCp)2(CH3)2 + SiH3OH → Hf(OSiH3)(MeCp)(CH3)2 + MeCpH (MeCp is methylcyclopentadienyl, C6H7)", "note": "Its own record has doubts.", "ωB97M-V": -5.2, "PW6B95-D3(BJ)": 1.4, "PBE0-D3(BJ)": -7.5, "r²SCAN-D4": -16.3}, {"member": "Hf(MeCp)2(CH3)2 + SiH3OH → Hf(OSiH3)(MeCp)2(CH3) + CH4 (MeCp is methylcyclopentadienyl, C6H7)", "ωB97M-V": -194.8, "PW6B95-D3(BJ)": -199.8, "PBE0-D3(BJ)": -191.3, "r²SCAN-D4": -199.8}, {"member": "Hf(N(CH3)2)3Cp + SiH3OH → Hf(N(CH3)2)2(OSiH3)Cp + HN(CH3)2 (Cp is cyclopentadienyl, C5H5)", "note": "Its own record has doubts.", "ωB97M-V": -95.1, "PW6B95-D3(BJ)": -95.9, "PBE0-D3(BJ)": -93.1, "r²SCAN-D4": -96.0}, {"member": "Hf(N(CH3)2)3Cp + SiH3OH → Hf(N(CH3)2)3(OSiH3) + CpH (Cp is cyclopentadienyl, C5H5)", "ωB97M-V": -13.0, "PW6B95-D3(BJ)": -7.5, "PBE0-D3(BJ)": -14.8, "r²SCAN-D4": -20.7}, {"member": "HfCl4 + SiH3OH → Hf(OSiH3)Cl3 + HCl", "ωB97M-V": -16.1, "PW6B95-D3(BJ)": -13.6, "PBE0-D3(BJ)": -10.6, "r²SCAN-D4": -12.0}, {"member": "HfCp2Cl2 + SiH3OH → Hf(OSiH3)Cp2Cl + HCl (Cp is cyclopentadienyl, C5H5)", "ωB97M-V": 11.2, "PW6B95-D3(BJ)": 14.1, "PBE0-D3(BJ)": 17.3, "r²SCAN-D4": 11.1}, {"member": "HfCp2Cl2 + SiH3OH → Hf(OSiH3)CpCl2 + CpH (Cp is cyclopentadienyl, C5H5)", "note": "Its own record has doubts.", "ωB97M-V": -13.5, "PW6B95-D3(BJ)": -4.7, "PBE0-D3(BJ)": -12.1, "r²SCAN-D4": -24.2}, {"member": "HfCpCl3 + SiH3OH → Hf(OSiH3)Cl3 + CpH (Cp is cyclopentadienyl, C5H5)", "ωB97M-V": 6.4, "PW6B95-D3(BJ)": 11.5, "PBE0-D3(BJ)": 9.1, "r²SCAN-D4": -1.9}, {"member": "HfCpCl3 + SiH3OH → Hf(OSiH3)CpCl2 + HCl (Cp is cyclopentadienyl, C5H5)", "ωB97M-V": -2.5, "PW6B95-D3(BJ)": -0.2, "PBE0-D3(BJ)": 3.0, "r²SCAN-D4": -0.7}, {"member": "HfI4 + SiH3OH → Hf(OSiH3)I3 + HI", "ωB97M-V": -38.3, "PW6B95-D3(BJ)": -27.3, "PBE0-D3(BJ)": -24.9, "r²SCAN-D4": -32.7}, {"member": "Mo((CH3)3CN)2(N(CH3)2)2 + SiH3OH → Mo((CH3)3CN)2(N(CH3)2)(OSiH3) + HN(CH3)2", "note": "Its own record has doubts.", "ωB97M-V": -45.6, "PW6B95-D3(BJ)": -47.2, "PBE0-D3(BJ)": -42.7, "r²SCAN-D4": -45.4}, {"member": "Mo(N(CH3)2)4 + SiH3OH → Mo(N(CH3)2)3(OSiH3) + HN(CH3)2", "note": "Its own record has doubts.", "ωB97M-V": -29.6, "PW6B95-D3(BJ)": -31.0, "PBE0-D3(BJ)": -23.6, "r²SCAN-D4": -26.3}, {"member": "MoCl5 + SiH3OH → Mo(OSiH3)Cl4 + HCl", "ωB97M-V": -44.4, "PW6B95-D3(BJ)": -33.8, "PBE0-D3(BJ)": -32.7, "r²SCAN-D4": -31.7}, {"member": "MoH2Cp2 + SiH3OH → MoH(OSiH3)Cp2 + H2 (Cp is cyclopentadienyl, C5H5)", "ωB97M-V": 6.5, "PW6B95-D3(BJ)": 0.2, "PBE0-D3(BJ)": 12.2, "r²SCAN-D4": -5.1}, {"member": "MoO2Br2 + SiH3OH → MoO2(OSiH3)Br + HBr", "ωB97M-V": 0.6, "PW6B95-D3(BJ)": 6.1, "PBE0-D3(BJ)": 7.5, "r²SCAN-D4": 4.0}, {"member": "MoOCl4 + SiH3OH → MoO(OSiH3)Cl3 + HCl", "ωB97M-V": -26.5, "PW6B95-D3(BJ)": -18.9, "PBE0-D3(BJ)": -18.1, "r²SCAN-D4": -20.1}, {"member": "MoOF4 + SiH3OH → MoO(OSiH3)F3 + HF", "ωB97M-V": 0.3, "PW6B95-D3(BJ)": -5.4, "PBE0-D3(BJ)": -4.3, "r²SCAN-D4": 3.5}, {"member": "Ru(C2H5)Cp(CO)2 + SiH3OH → Ru(OSiH3)Cp(CO)2 + C2H6 (Cp is cyclopentadienyl, C5H5)", "ωB97M-V": -10.2, "PW6B95-D3(BJ)": -11.2, "PBE0-D3(BJ)": -0.1, "r²SCAN-D4": -6.6}, {"member": "Si(CH3)2(N(CH3)2)2 + SiH3OH → Si(CH3)2(OSiH3)(N(CH3)2) + HN(CH3)2", "note": "Its own record has doubts.", "ωB97M-V": -66.2, "PW6B95-D3(BJ)": -68.6, "PBE0-D3(BJ)": -64.1, "r²SCAN-D4": -68.3}, {"member": "Si(CH3)3(N(CH3)2) + SiH3OH → Si(CH3)3(OSiH3) + HN(CH3)2", "ωB97M-V": -67.7, "PW6B95-D3(BJ)": -70.6, "PBE0-D3(BJ)": -66.2, "r²SCAN-D4": -70.9}, {"member": "Si(CH3)3(NHSi(CH3)3) + SiH3OH → Si(CH3)3(OSiH3) + Si(CH3)3(NH2)", "ωB97M-V": -52.7, "PW6B95-D3(BJ)": -52.6, "PBE0-D3(BJ)": -49.8, "r²SCAN-D4": -55.8}, {"member": "Si(CH3)3(OCH3) + SiH3OH → Si(CH3)3(OSiH3) + CH3OH", "ωB97M-V": -17.7, "PW6B95-D3(BJ)": -19.5, "PBE0-D3(BJ)": -19.1, "r²SCAN-D4": -18.0}, {"member": "Si(OCH3)3(CH2CH2CH3) + SiH3OH → Si(OCH3)2(OSiH3)(CH2CH2CH3) + CH3OH", "ωB97M-V": -20.9, "PW6B95-D3(BJ)": -21.6, "PBE0-D3(BJ)": -22.4, "r²SCAN-D4": -21.2}, {"member": "SiCl(CH3)3 + SiH3OH → Si(CH3)3(OSiH3) + HCl", "ωB97M-V": -12.6, "PW6B95-D3(BJ)": -11.6, "PBE0-D3(BJ)": -7.2, "r²SCAN-D4": -11.9}, {"member": "SiCl3(CH2CH2CH3) + SiH3OH → SiCl2(OSiH3)(CH2CH2CH3) + HCl", "note": "Its own record has doubts.", "ωB97M-V": -35.4, "PW6B95-D3(BJ)": -33.9, "PBE0-D3(BJ)": -29.6, "r²SCAN-D4": -33.9}, {"member": "Ta(N(CH3)2)5 + SiH3OH → Ta(N(CH3)2)4(OSiH3) + HN(CH3)2", "ωB97M-V": -81.8, "PW6B95-D3(BJ)": -77.7, "PBE0-D3(BJ)": -80.9, "r²SCAN-D4": -82.1}, {"member": "WCl5 + SiH3OH → W(OSiH3)Cl4 + HCl", "note": "Its own record has doubts.", "ωB97M-V": -47.7, "PW6B95-D3(BJ)": -38.8, "PBE0-D3(BJ)": -36.8, "r²SCAN-D4": -36.8}, {"member": "WF6 + SiH3OH → W(OSiH3)F5 + HF", "ωB97M-V": -13.0, "PW6B95-D3(BJ)": -20.1, "PBE0-D3(BJ)": -17.6, "r²SCAN-D4": -8.0}, {"member": "Zr(N(CH3)2)4 + SiH3OH → Zr(N(CH3)2)3(OSiH3) + HN(CH3)2", "note": "Its own record has doubts.", "ωB97M-V": -97.3, "PW6B95-D3(BJ)": -97.3, "PBE0-D3(BJ)": -92.9, "r²SCAN-D4": -96.8}], "agreement": {"margin": 4.0, "all methods": {"on_each_member's_sign": {"agree": 33, "disagree": 1, "too_close_to_tell": 7}, "on_each_pair's_order": {"agree": 683, "disagree": 35, "too_close_to_tell": 102}}, "PW6B95-D3(BJ) against ωB97M-V": {"on_each_member's_sign": {"agree": 35, "disagree": 0, "too_close_to_tell": 6}, "on_each_pair's_order": {"agree": 736, "disagree": 4, "too_close_to_tell": 80}, "mean_difference": 1.11, "mean_absolute_difference_as_percent_of_the_mean_size": 7.9, "mean_absolute_difference_in_changes_between_members_as_percent_of_their_mean_size": 9.6}, "PBE0-D3(BJ) against ωB97M-V": {"on_each_member's_sign": {"agree": 37, "disagree": 0, "too_close_to_tell": 4}, "on_each_pair's_order": {"agree": 729, "disagree": 5, "too_close_to_tell": 86}, "mean_difference": 3.12, "mean_absolute_difference_as_percent_of_the_mean_size": 8.2, "mean_absolute_difference_in_changes_between_members_as_percent_of_their_mean_size": 8.1}, "r²SCAN-D4 against ωB97M-V": {"on_each_member's_sign": {"agree": 36, "disagree": 1, "too_close_to_tell": 4}, "on_each_pair's_order": {"agree": 711, "disagree": 18, "too_close_to_tell": 91}, "mean_difference": -0.99, "mean_absolute_difference_as_percent_of_the_mean_size": 8.7, "mean_absolute_difference_in_changes_between_members_as_percent_of_their_mean_size": 10.8}}}, {"quantity": "the enthalpy of the fastest path's highest saddle over the free reactants at 298 K, in kJ/mol", "methods_and_checks": ["Single points in def2-TZVPD in PySCF, on ωB97X-D3(BJ) structures (or in a few cases ωB97X-V's) that the learned potential OrbMol-v2 proposed, with harmonic thermal terms. Each is one reaction of free molecules in the gas, which was listed by rule, and the pair may react faster in another way. Against measurements on small molecules, ωB97M-V missed three of our five marks. Its reaction enthalpies are off by 7 kJ/mol on average (8%) in 27 cases with no transition metal, which passed, and by 20 (24%) in 14 with one, which missed. Its 16 rates of abstraction are off threefold on average, which passed. Its 12 other rates are off twentyfold, and their changes between like cases by 106%, which missed. The worst are its only two of transition metals: Ti(NMe2)4 with NH3 is ten million times too slow, for no known reason, and Fe(CO)4 with H2, which changes spin, 20,000 times too fast. Its 20 activation energies are off by 7 kJ/mol (42%), which missed. In that order CCSD(T), which lacks that Ti case, is off by 6%, 16%, elevenfold, eightfold and 21%. Four more cases have no calculated rate. Nearly all the rates are of silanes and germanes, and none is of Mo, W, Ru, Rh or Ir, nor of an exchange between centres, a silylation, an addition to an oxo or a transfer of O. The second reactant is a small molecule that stands for one site of a surface, and its other groups only cap the bonds that would go on into the solid. It's free in the gas, so it lacks the solid's stiffness, crowding and neighbouring sites, and a cap that bends round and binds can set a value or a trend. Each molecule is taken as a monomer, though some dimerise, as many of Al's do. No site's model was checked against a measurement on a surface. So a small difference between two sites may be chance."], "members": [{"member": "Al(CH3)3 + SiH3OH → Al(OSiH3)(CH3)2 + CH4", "note": "Its own record has doubts.", "ωB97M-V": -24.3, "PW6B95-D3(BJ)": -25.0, "PBE0-D3(BJ)": -33.3, "r²SCAN-D4": -41.5}, {"member": "Al(CH3CH(CH3)O)(CH3)2 + SiH3OH → Al(CH3CH(CH3)O)(OSiH3)(CH3) + CH4", "note": "Its own record has doubts.", "ωB97M-V": -18.7, "PW6B95-D3(BJ)": -20.6, "PBE0-D3(BJ)": -27.9, "r²SCAN-D4": -35.3}, {"member": "Al(CH3CH(CH3)O)(CH3)2 + SiH3OH → Al(OSiH3)(CH3)2 + CH3CH(CH3)OH", "note": "Its path has no saddle, so no barrier was found beyond the reaction's own enthalpy."}, {"member": "Hf(CH3)2Cp2 + SiH3OH → Hf(OSiH3)(CH3)2Cp + CpH (Cp is cyclopentadienyl, C5H5)", "note": "Its own record has doubts.", "ωB97M-V": 68.1, "PW6B95-D3(BJ)": 74.2, "PBE0-D3(BJ)": 60.4, "r²SCAN-D4": 49.1}, {"member": "Hf(CH3)2Cp2 + SiH3OH → Hf(OSiH3)(CH3)Cp2 + CH4 (Cp is cyclopentadienyl, C5H5)", "ωB97M-V": 13.5, "PW6B95-D3(BJ)": 6.5, "PBE0-D3(BJ)": 9.5, "r²SCAN-D4": 5.3}, {"member": "Hf(CH3CH(CH3)O)4 + SiH3OH → Hf(CH3CH(CH3)O)3(OSiH3) + CH3CH(CH3)OH", "note": "Its own record has doubts.", "ωB97M-V": -44.1, "PW6B95-D3(BJ)": -40.3, "PBE0-D3(BJ)": -43.2, "r²SCAN-D4": -47.5}, {"member": "Hf(CH3CH2NCH3)4 + SiH3OH → Hf(CH3CH2NCH3)3(OSiH3) + CH3CH2NHCH3", "note": "Its path has no saddle, so no barrier was found beyond the reaction's own enthalpy."}, {"member": "Hf(CH3O)(MeCp)2(CH3) + SiH3OH → Hf(OSiH3)(CH3O)(MeCp)(CH3) + MeCpH (MeCp is methylcyclopentadienyl, C6H7)", "ωB97M-V": 52.3, "PW6B95-D3(BJ)": 58.5, "PBE0-D3(BJ)": 43.1, "r²SCAN-D4": 32.1}, {"member": "Hf(CH3O)(MeCp)2(CH3) + SiH3OH → Hf(OSiH3)(CH3O)(MeCp)2 + CH4 (MeCp is methylcyclopentadienyl, C6H7)", "note": "The highest saddle is also held by another of the model's groups (O–Si 2.14 Å, order 0.33). Unless that is a neighbouring group of the site itself, a surface may not offer it, so the saddle may lie too low.", "ωB97M-V": 24.6, "PW6B95-D3(BJ)": 18.2, "PBE0-D3(BJ)": 21.5, "r²SCAN-D4": 18.5}, {"member": "Hf(CH3O)(MeCp)2(CH3) + SiH3OH → Hf(OSiH3)(MeCp)2(CH3) + CH3OH (MeCp is methylcyclopentadienyl, C6H7)", "note": "Its own record has doubts.", "ωB97M-V": -9.3, "PW6B95-D3(BJ)": -9.4, "PBE0-D3(BJ)": -10.2, "r²SCAN-D4": -11.6}, {"member": "Hf(CH3O)3Cp + SiH3OH → Hf(OSiH3)(CH3O)2Cp + CH3OH (Cp is cyclopentadienyl, C5H5)", "note": "Its own record has doubts.", "ωB97M-V": -29.2, "PW6B95-D3(BJ)": -23.6, "PBE0-D3(BJ)": -28.4, "r²SCAN-D4": -34.0}, {"member": "Hf(CH3O)3Cp + SiH3OH → Hf(OSiH3)(CH3O)3 + CpH (Cp is cyclopentadienyl, C5H5)", "ωB97M-V": 42.9, "PW6B95-D3(BJ)": 48.5, "PBE0-D3(BJ)": 35.6, "r²SCAN-D4": 23.3}, {"member": "Hf(MeCp)2(CH3)2 + SiH3OH → Hf(OSiH3)(MeCp)(CH3)2 + MeCpH (MeCp is methylcyclopentadienyl, C6H7)", "note": "Its own record has doubts.", "ωB97M-V": 63.2, "PW6B95-D3(BJ)": 67.7, "PBE0-D3(BJ)": 54.4, "r²SCAN-D4": 43.6}, {"member": "Hf(MeCp)2(CH3)2 + SiH3OH → Hf(OSiH3)(MeCp)2(CH3) + CH4 (MeCp is methylcyclopentadienyl, C6H7)", "ωB97M-V": 10.9, "PW6B95-D3(BJ)": 2.5, "PBE0-D3(BJ)": 6.3, "r²SCAN-D4": 4.7}, {"member": "Hf(N(CH3)2)3Cp + SiH3OH → Hf(N(CH3)2)2(OSiH3)Cp + HN(CH3)2 (Cp is cyclopentadienyl, C5H5)", "note": "Its own record has doubts.", "ωB97M-V": -31.3, "PW6B95-D3(BJ)": -29.5, "PBE0-D3(BJ)": -28.5, "r²SCAN-D4": -29.9}, {"member": "Hf(N(CH3)2)3Cp + SiH3OH → Hf(N(CH3)2)3(OSiH3) + CpH (Cp is cyclopentadienyl, C5H5)", "ωB97M-V": 45.9, "PW6B95-D3(BJ)": 49.4, "PBE0-D3(BJ)": 36.9, "r²SCAN-D4": 25.8}, {"member": "HfCl4 + SiH3OH → Hf(OSiH3)Cl3 + HCl", "ωB97M-V": -7.8, "PW6B95-D3(BJ)": -4.5, "PBE0-D3(BJ)": -10.1, "r²SCAN-D4": -14.3}, {"member": "HfCp2Cl2 + SiH3OH → Hf(OSiH3)Cp2Cl + HCl (Cp is cyclopentadienyl, C5H5)", "ωB97M-V": 2.9, "PW6B95-D3(BJ)": 4.0, "PBE0-D3(BJ)": 2.0, "r²SCAN-D4": -0.9}, {"member": "HfCp2Cl2 + SiH3OH → Hf(OSiH3)CpCl2 + CpH (Cp is cyclopentadienyl, C5H5)", "note": "Its own record has doubts.", "ωB97M-V": 59.4, "PW6B95-D3(BJ)": 64.5, "PBE0-D3(BJ)": 51.3, "r²SCAN-D4": 38.8}, {"member": "HfCpCl3 + SiH3OH → Hf(OSiH3)Cl3 + CpH (Cp is cyclopentadienyl, C5H5)", "ωB97M-V": 66.8, "PW6B95-D3(BJ)": 70.4, "PBE0-D3(BJ)": 59.0, "r²SCAN-D4": 45.5}, {"member": "HfCpCl3 + SiH3OH → Hf(OSiH3)CpCl2 + HCl (Cp is cyclopentadienyl, C5H5)", "ωB97M-V": 5.6, "PW6B95-D3(BJ)": 7.3, "PBE0-D3(BJ)": 5.4, "r²SCAN-D4": 0.9}, {"member": "HfI4 + SiH3OH → Hf(OSiH3)I3 + HI", "ωB97M-V": -3.3, "PW6B95-D3(BJ)": -1.1, "PBE0-D3(BJ)": -4.6, "r²SCAN-D4": -6.3}, {"member": "Mo((CH3)3CN)2(N(CH3)2)2 + SiH3OH → Mo((CH3)3CN)2(N(CH3)2)(OSiH3) + HN(CH3)2", "note": "Its own record has doubts.", "ωB97M-V": -14.6, "PW6B95-D3(BJ)": -14.5, "PBE0-D3(BJ)": -18.4, "r²SCAN-D4": -21.5}, {"member": "Mo(N(CH3)2)4 + SiH3OH → Mo(N(CH3)2)3(OSiH3) + HN(CH3)2", "note": "Its own record has doubts.", "ωB97M-V": -16.8, "PW6B95-D3(BJ)": -14.7, "PBE0-D3(BJ)": -16.2, "r²SCAN-D4": -21.8}, {"member": "MoCl5 + SiH3OH → Mo(OSiH3)Cl4 + HCl", "ωB97M-V": 5.7, "PW6B95-D3(BJ)": 6.9, "PBE0-D3(BJ)": 1.9, "r²SCAN-D4": -3.7}, {"member": "MoH2Cp2 + SiH3OH → MoH(OSiH3)Cp2 + H2 (Cp is cyclopentadienyl, C5H5)", "ωB97M-V": 179.7, "PW6B95-D3(BJ)": 168.5, "PBE0-D3(BJ)": 179.5, "r²SCAN-D4": 165.5}, {"member": "MoO2Br2 + SiH3OH → MoO2(OSiH3)Br + HBr", "ωB97M-V": 36.9, "PW6B95-D3(BJ)": 40.3, "PBE0-D3(BJ)": 32.9, "r²SCAN-D4": 27.9}, {"member": "MoOCl4 + SiH3OH → MoO(OSiH3)Cl3 + HCl", "ωB97M-V": 12.1, "PW6B95-D3(BJ)": 14.9, "PBE0-D3(BJ)": 9.8, "r²SCAN-D4": 4.1}, {"member": "MoOF4 + SiH3OH → MoO(OSiH3)F3 + HF", "ωB97M-V": 13.3, "PW6B95-D3(BJ)": 15.3, "PBE0-D3(BJ)": 12.0, "r²SCAN-D4": 6.7}, {"member": "Ru(C2H5)Cp(CO)2 + SiH3OH → Ru(OSiH3)Cp(CO)2 + C2H6 (Cp is cyclopentadienyl, C5H5)", "ωB97M-V": 147.8, "PW6B95-D3(BJ)": 150.9, "PBE0-D3(BJ)": 152.1, "r²SCAN-D4": 149.6}, {"member": "Si(CH3)2(N(CH3)2)2 + SiH3OH → Si(CH3)2(OSiH3)(N(CH3)2) + HN(CH3)2", "note": "Its own record has doubts.", "ωB97M-V": 41.5, "PW6B95-D3(BJ)": 42.6, "PBE0-D3(BJ)": 41.9, "r²SCAN-D4": 38.9}, {"member": "Si(CH3)3(N(CH3)2) + SiH3OH → Si(CH3)3(OSiH3) + HN(CH3)2", "ωB97M-V": 40.8, "PW6B95-D3(BJ)": 42.9, "PBE0-D3(BJ)": 39.7, "r²SCAN-D4": 36.8}, {"member": "Si(CH3)3(NHSi(CH3)3) + SiH3OH → Si(CH3)3(OSiH3) + Si(CH3)3(NH2)", "ωB97M-V": 74.7, "PW6B95-D3(BJ)": 74.0, "PBE0-D3(BJ)": 70.6, "r²SCAN-D4": 69.9}, {"member": "Si(CH3)3(OCH3) + SiH3OH → Si(CH3)3(OSiH3) + CH3OH", "ωB97M-V": 98.8, "PW6B95-D3(BJ)": 100.0, "PBE0-D3(BJ)": 96.7, "r²SCAN-D4": 94.5}, {"member": "Si(OCH3)3(CH2CH2CH3) + SiH3OH → Si(OCH3)2(OSiH3)(CH2CH2CH3) + CH3OH", "ωB97M-V": 71.4, "PW6B95-D3(BJ)": 72.5, "PBE0-D3(BJ)": 68.5, "r²SCAN-D4": 64.0}, {"member": "SiCl(CH3)3 + SiH3OH → Si(CH3)3(OSiH3) + HCl", "ωB97M-V": 100.9, "PW6B95-D3(BJ)": 101.1, "PBE0-D3(BJ)": 101.1, "r²SCAN-D4": 101.1}, {"member": "SiCl3(CH2CH2CH3) + SiH3OH → SiCl2(OSiH3)(CH2CH2CH3) + HCl", "note": "Its own record has doubts.", "ωB97M-V": 58.0, "PW6B95-D3(BJ)": 57.1, "PBE0-D3(BJ)": 55.1, "r²SCAN-D4": 55.5}, {"member": "WCl5 + SiH3OH → W(OSiH3)Cl4 + HCl", "note": "Its own record has doubts.", "ωB97M-V": -7.8, "PW6B95-D3(BJ)": -4.5, "PBE0-D3(BJ)": -9.2, "r²SCAN-D4": -13.1}, {"member": "WF6 + SiH3OH → W(OSiH3)F5 + HF", "ωB97M-V": 54.9, "PW6B95-D3(BJ)": 53.6, "PBE0-D3(BJ)": 54.6, "r²SCAN-D4": 46.3}, {"member": "Zr(N(CH3)2)4 + SiH3OH → Zr(N(CH3)2)3(OSiH3) + HN(CH3)2", "note": "Its path has no saddle, so no barrier was found beyond the reaction's own enthalpy. Its own record has doubts."}], "agreement": {"margin": 4.0, "all methods": {"on_each_member's_sign": {"agree": 32, "disagree": 0, "too_close_to_tell": 5}, "on_each_pair's_order": {"agree": 600, "disagree": 19, "too_close_to_tell": 47}}, "PW6B95-D3(BJ) against ωB97M-V": {"on_each_member's_sign": {"agree": 34, "disagree": 0, "too_close_to_tell": 3}, "on_each_pair's_order": {"agree": 619, "disagree": 2, "too_close_to_tell": 45}, "mean_difference": 1.06, "mean_absolute_difference_as_percent_of_the_mean_size": 7.3, "mean_absolute_difference_in_changes_between_members_as_percent_of_their_mean_size": 7.5}, "PBE0-D3(BJ) against ωB97M-V": {"on_each_member's_sign": {"agree": 34, "disagree": 0, "too_close_to_tell": 3}, "on_each_pair's_order": {"agree": 622, "disagree": 3, "too_close_to_tell": 41}, "mean_difference": -3.07, "mean_absolute_difference_as_percent_of_the_mean_size": 8.4, "mean_absolute_difference_in_changes_between_members_as_percent_of_their_mean_size": 7.6}, "r²SCAN-D4 against ωB97M-V": {"on_each_member's_sign": {"agree": 33, "disagree": 0, "too_close_to_tell": 4}, "on_each_pair's_order": {"agree": 615, "disagree": 12, "too_close_to_tell": 39}, "mean_difference": -8.61, "mean_absolute_difference_as_percent_of_the_mean_size": 20.3, "mean_absolute_difference_in_changes_between_members_as_percent_of_their_mean_size": 13.9}}}]}